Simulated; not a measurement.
{"material": "I4/mcm Pt₃Ge(101) on I-42d AgInTe₂(001)", "family": "metals on semiconductors and insulators", "design": {"substrate": "AgInTe2", "film": "Pt3Ge", "fit": 1}, "method": "One abrupt interface between two stoichiometric slabs in vacuum, at 0 K, with the film strained to the substrate. Indices are on the axes of each space group's standard setting. Each crystal was relaxed beforehand in r²SCAN+rVV10 in VASP. The learned potential PET-MAD ranked its faces and endings, and with D3 chose the arrangement, and but for magnetic metals and some other magnets set the film's thinning and inner displacements and each slab's far face, which DFT holds as they are. r²SCAN+rVV10 in our DFT code (PAW, 480 eV, dipole correction) relaxed up to 6 Å on each side of the interface, and the same atoms of each slab alone, for up to three pairs of endings. The values are those of the pair with the highest work of separation less the cost of its two cuts, which is the potential's less what the bare slabs gain in DFT. Band edges are those of the unstrained bulk crystals in HSE06, plus any spin–orbit shift from r²SCAN in VASP, lined up by the atoms' potentials in each slab's middle, and followed to the interface along any field there.", "check_against_measurements": {"summary": "The barriers were compared with published measurements on 249 pairs, whatever face was measured and with a pair's two barriers related by its measured gap, and were 0.45 eV off for electrons and 0.53 for holes (root mean square), with the largest misses on wide gaps. Their differences between two substrates under one metal beat predicting none, though for electrons only narrowly without the gaps of over 5 eV, but those between two metals on one substrate didn't: they were 0.44 eV off against 0.38, though 70% of those measured at 0.2 eV or more had the right sign. The works were compared with those of 62 pairs, mostly from liquid drops on ceramics or glass and then raised by 28% (the median by which the solid metals' calculated surface energies exceed their liquids' measured surface tensions), and were 0.76 J/m² too high on average, most of all on nitrides, SiC and diamond, and their differences were worse than predicting none (1.04 against 0.54 J/m²). The dipole is unchecked. Where two metals' barriers were calculated to differ by 0.65 eV or more, the measured difference was typically a third of that, so a ranking of metals is the calculation's, and may not hold in real contacts. The 25 electron barriers that were calculated at 0.6 eV or less, with 1.5 eV or more for holes, were 0.5 eV too low on average. About a fifth of the library was added after this comparison: most of its magnets, ordered alloys and semimetals, every crystal of over 24 atoms, and those with Pr, Nd or a noble gas. Eleven electron barriers with those metals, seven of them Cr's, were then 0.77 eV off, or 0.43 without Cr on BN, which was 2.2 eV too low. Three more were stopped unfinished.", "properties": {"electron barrier": {"bar": "missed, with an error in a change of substrate of 0.63 eV, against a bar of 0.40 and 1.31 for predicting no change", "least_change_taken_as_resolved": "0.65 eV"}, "hole barrier": {"bar": "missed, with an error in a change of substrate of 0.80 eV, against a bar of 0.40 and 1.71 for predicting no change", "least_change_taken_as_resolved": "0.8 eV"}}, "failed": {"a barrier's change between two metals on one substrate": "an error of 0.44 eV, against a bar of 0.40 and 0.38 for predicting no change", "work of separation": "an error in a change of 1.04 J/m², against a bar of 0.45 and 0.54 for predicting no change"}}, "known_limit": "Against measurements of liquid metals on crystals with a gap, this method's works of separation did worse than predicting no change. They are those of ideal, clean faces, and can be many times the measured ones, above all on diamond, SiC and nitrides. Our DFT code often warns that a k-mesh, which is shifted off Γ, lacks the crystal's symmetry. For 107 bulk crystals with that warning, the HSE06 gaps were within 0.1 eV of VASP's. Its effect on the slabs is untested.", "warnings": ["Nothing tests how far the two crystals would react in time, or whether this interface could be grown. Other faces, endings or oxygen contents can give very different values."], "caution": "Some of these results are doubtful; see the notes after them.", "substrate": {"formula": "AgInTe2", "space_group": "I-42d", "lattice_lengths_A": [6.496, 6.496, 12.691], "face": "(001)", "cells_in_the_ending": 1, "outer_planes_before_relaxing": "Te, AgIn at 1.6 Å (the cut goes through a plane of Te₂, and leaves it partly filled, with Te)", "on_the_relaxed_bare_face": "each element's outermost atom lies at a depth of 0.0 Å for Te, 1.9 Å for Ag and 2.1 Å for In", "hse06_gap_eV": 0.8, "r2scan_rvv10_gap_without_spin_orbit_coupling_eV": 0.55, "spin_orbit_coupling_included": true, "bare_ionisation_energy_eV": 5.78, "bare_electron_affinity_eV": 4.98}, "film": {"formula": "Pt3Ge", "space_group": "I4/mcm", "lattice_lengths_A": [5.519, 5.519, 7.98], "face": "(101)", "cells_in_the_ending": 1, "outer_planes_before_relaxing": "Pt₂Ge, Pt at 0.5 Å, Pt₂Ge at 2.4 Å, Pt at 2.8 Å", "on_the_relaxed_bare_face": "each element's outermost atom lies at a depth of 0.0 Å for Ge and 0.1 Å for Pt", "note": "The lattice lengths are the unstrained crystal's, and the bare levels the strained film's.", "bare_work_function_eV": 5.4}, "fit": "5 cells of Pt₃Ge(101) on 3 of AgInTe₂(001), with [1-3-1] along [110], in 126.6 Å² and 204 atoms; the film is strained by −1.1% and −4.4% in the plane and +4.3% along its normal", "values": {"electron_barrier_eV": 0.38, "hole_barrier_eV": 0.42, "work_of_separation_J_per_m2": 1.68, "shortest_distance_across_A": 2.6, "interface_dipole_eV": 0.04}, "standard_errors": {}, "definitions": {"electron_barrier_eV": "The substrate's conduction edge less the Fermi level.", "hole_barrier_eV": "The Fermi level less the substrate's valence edge.", "work_of_separation_J_per_m2": "The energy to part the interface into two relaxed slabs, with the film still strained.", "shortest_distance_across_A": "The shortest distance between an atom of the substrate and one of the film.", "interface_dipole_eV": "How far joining raises the film's levels against the substrate's, from where a common vacuum level puts them."}, "search": ["the learned potential PET-MAD, with D3's dispersion, relaxed 32 placings, and has a work of separation of 1.66 J/m² for this one", "AgInTe₂ ends, before relaxing and in one cell of its face, in Te, AgIn at 1.6 Å (the cut goes through a plane of Te₂, and leaves it partly filled, with Te)", "Pt₃Ge ends, before relaxing and in one cell of its face, in Pt₂Ge, Pt at 0.5 Å, Pt₂Ge at 2.4 Å, Pt at 2.8 Å"], "other_endings": [], "bonding": "shortest distance across 2.60 Å (Pt–Te, the film's atom first); contacts within 1.17 times their covalent radii and 0.7 Å of both atoms' shortest: Pt–Te 7.1 per nm² at 2.60–2.77 Å, Pt–In 6.3 per nm² at 2.64–3.04 Å, Pt–Ag 7.1 per nm² at 2.80–3.28 Å", "structure": {"cell_A": [[6.496, 6.496, 0.0], [-12.993, 6.496, 0.0], [0.0, 0.0, 50.4]], "symbols": "Te Ag In Te Te Ag In Te Te Ag In Te Te Ag In Te Te Ag In Te Te Ag In Te Te Ag In Te Te Ag In Te Te Ag In Te Te Ag In Te Te Ag In Te Te Ag In Te Te Ag In Te Te Ag In Te Te Ag In Te Te Ag In Te Te Ag In Te Te Ag In Te Te Ag In Te Te Ag In Te Te Ag In Te Pt Pt Ge Pt Pt Pt Ge Pt Pt Pt Ge Pt Pt Pt Ge Pt Pt Pt Ge Pt Pt Pt Ge Pt Pt Pt Ge Pt Pt Pt Ge Pt Pt Pt Ge Pt Pt Pt Ge Pt Pt Pt Ge Pt Pt Pt Ge Pt Pt Pt Ge Pt Pt Pt Ge Pt Pt Pt Ge Pt Pt Pt Ge Pt Pt Pt Ge Pt Pt Pt Ge Pt Pt Pt Ge Pt Pt Pt Ge Pt Pt Pt Ge Pt Pt Pt Ge Pt Pt Pt Ge Pt Pt Pt Ge Pt Pt Pt Ge Pt Pt Pt Ge Pt Pt Pt Ge Pt Pt Pt Ge Pt Pt Pt Ge Pt Pt Pt Ge Pt", "substrate_atoms": 84, "positions_from_the_learned_potential_A": [[-8.4, 5.43, 7.51], [-2.35, 10.09, 9.37], [-7.01, 6.09, 9.67], [-4.85, 11.23, 10.81], [-1.73, 8.14, 11.13], [-9.93, 6.34, 12.57], [-6.45, 3.26, 12.6], [-8.12, 4.9, 14.17], [-4.87, 8.09, 14.17], [-6.5, 6.5, 15.75], [-3.25, 9.74, 15.75], [-1.6, 8.12, 17.34], [-4.9, 11.37, 17.34], [-6.5, 9.74, 18.93], [-3.25, 6.5, 18.93], [-4.87, 8.15, 20.51], [-8.12, 4.84, 20.51], [-3.25, 9.74, 22.1], [-6.5, 6.5, 22.1], [-4.84, 11.37, 23.69], [-1.65, 8.12, 23.69], [-3.23, 6.42, 25.29], [-6.38, 9.64, 25.26], [-8.18, 5.09, 26.68], [-4.51, 8.3, 26.89], [-6.84, 8.51, 28.5], [-2.03, 9.48, 28.54], [-4.93, 11.07, 28.96], [4.59, 5.43, 7.51], [-8.84, 10.09, 9.37], [5.99, 6.09, 9.67], [1.65, 4.73, 10.81], [-8.23, 8.14, 11.13], [3.06, 6.34, 12.57], [-6.45, 9.76, 12.6], [4.87, 4.9, 14.17], [-11.37, 8.09, 14.17], [0.0, 0.0, 15.75], [-9.74, 9.74, 15.75], [-8.09, 8.12, 17.34], [1.6, 4.87, 17.34], [-0.0, 3.25, 18.93], [-9.74, 6.5, 18.93], [1.62, 1.65, 20.51], [-8.12, 11.34, 20.51], [3.25, 3.25, 22.1], [0.0, 0.0, 22.1], [1.65, 4.87, 23.69], [-8.15, 8.12, 23.69], [-9.97, 6.69, 25.24], [-0.04, 3.31, 25.27], [-8.18, 11.15, 26.8], [1.35, 1.52, 26.96], [5.76, 6.78, 28.43], [-9.71, 9.35, 28.6], [1.88, 5.45, 28.71], [-1.9, 5.43, 7.51], [-2.35, 3.6, 9.37], [-0.51, 6.09, 9.67], [-4.85, 4.73, 10.81], [-1.73, 1.65, 11.13], [-3.43, 6.34, 12.57], [0.05, 3.26, 12.6], [-1.62, 4.9, 14.17], [1.62, 8.09, 14.17], [0.0, 6.5, 15.75], [-3.25, 3.25, 15.75], [-1.6, 1.62, 17.34], [-4.9, 4.87, 17.34], [-0.0, 9.74, 18.93], [3.25, 6.5, 18.93], [1.62, 8.15, 20.51], [-1.62, 4.84, 20.51], [-3.25, 3.25, 22.1], [0.0, 6.5, 22.1], [-4.84, 4.87, 23.69], [-1.65, 1.62, 23.69], [3.12, 6.6, 25.4], [-6.58, 3.37, 25.18], [-1.73, 4.78, 26.99], [1.4, 8.28, 26.93], [-0.68, 6.94, 28.5], [-2.74, 2.58, 28.53], [-5.79, 5.56, 28.78], [0.12, 8.16, 42.87], [-3.64, 1.84, 42.68], [-2.88, 4.66, 42.89], [-5.22, 4.1, 42.59], [-3.86, 5.78, 40.56], [-0.27, 9.39, 40.43], [-6.23, 5.34, 40.62], [-4.08, 3.11, 40.07], [-1.96, 6.05, 38.36], [-4.48, 4.99, 37.96], [-5.02, 2.53, 37.9], [-2.19, 3.35, 37.85], [-6.03, 3.72, 35.85], [-3.74, 2.09, 35.78], [-3.2, 4.57, 35.85], [0.23, 7.53, 35.32], [-4.13, 4.0, 33.64], [-0.13, 9.41, 33.23], [-5.87, 5.66, 33.08], [2.18, 7.82, 33.16], [-2.93, 3.07, 31.11], [-4.4, 5.32, 31.01], [1.23, 8.96, 31.08], [-1.74, 5.52, 30.78], [-10.28, 5.56, 42.87], [-7.54, 5.73, 42.68], [-6.77, 8.56, 42.89], [-9.12, 8.0, 42.59], [-7.76, 9.68, 40.56], [-10.67, 6.79, 40.43], [-10.13, 9.23, 40.62], [-7.97, 7.01, 40.07], [-5.86, 9.95, 38.36], [-8.37, 8.89, 37.96], [-8.92, 6.42, 37.9], [-6.09, 7.25, 37.85], [-9.92, 7.62, 35.85], [-7.64, 5.98, 35.77], [-7.1, 8.46, 35.82], [-3.67, 11.41, 35.34], [-7.98, 7.84, 33.56], [-10.51, 6.8, 33.28], [-9.71, 9.51, 33.09], [-8.22, 5.17, 33.15], [-6.73, 6.92, 30.93], [-8.31, 9.16, 30.89], [-9.12, 6.52, 31.13], [-5.59, 9.39, 30.86], [-5.08, 6.86, 42.87], [-2.34, 7.03, 42.68], [-1.58, 9.86, 42.89], [-3.92, 9.3, 42.59], [-2.56, 10.98, 40.56], [-5.47, 8.09, 40.43], [-4.93, 10.53, 40.62], [-2.78, 8.31, 40.07], [-7.16, 4.75, 38.36], [-3.18, 10.19, 37.96], [-3.72, 7.72, 37.9], [-0.89, 8.55, 37.85], [-4.73, 8.92, 35.85], [-2.43, 7.3, 35.79], [-1.9, 9.77, 35.82], [-4.96, 6.23, 35.36], [-2.8, 9.18, 33.56], [-5.31, 8.1, 33.27], [-4.57, 10.83, 33.06], [-2.97, 6.49, 33.24], [-1.56, 8.24, 30.88], [-3.12, 10.63, 30.88], [-3.88, 7.7, 31.16], [-6.91, 4.18, 30.68], [-1.18, 2.96, 42.87], [1.55, 3.13, 42.68], [2.32, 5.96, 42.89], [-0.02, 5.4, 42.59], [1.34, 7.08, 40.56], [-1.57, 4.19, 40.43], [-1.04, 6.64, 40.62], [1.12, 4.41, 40.07], [3.24, 7.35, 38.36], [0.72, 6.29, 37.96], [0.18, 3.83, 37.9], [3.01, 4.65, 37.85], [-0.83, 5.02, 35.85], [1.46, 3.39, 35.78], [2.0, 5.89, 35.86], [-1.06, 2.32, 35.34], [1.09, 5.29, 33.66], [-1.43, 4.18, 33.29], [-0.63, 6.95, 33.0], [0.89, 2.6, 33.18], [2.29, 4.27, 31.14], [0.82, 6.58, 30.99], [-0.12, 3.82, 31.11], [3.51, 6.89, 30.14], [4.02, 4.26, 42.87], [-6.24, 10.93, 42.68], [-11.97, 7.26, 42.89], [5.18, 6.7, 42.59], [0.04, 1.88, 40.56], [3.62, 5.49, 40.43], [-2.33, 1.44, 40.62], [-6.67, 12.21, 40.07], [1.94, 2.15, 38.36], [-0.58, 1.1, 37.96], [-7.62, 11.62, 37.9], [-11.28, 5.95, 37.85], [4.37, 6.32, 35.85], [-6.34, 11.17, 35.8], [-12.29, 7.18, 35.86], [-8.86, 10.12, 35.34], [6.31, 6.56, 33.66], [3.78, 5.57, 33.23], [-1.94, 1.68, 33.07], [-6.95, 10.39, 33.2], [-5.69, 12.23, 31.16], [-0.63, 1.49, 30.94], [4.93, 5.12, 31.05], [-10.9, 8.06, 30.7]], "relaxed_positions_A": [[-8.4, 5.43, 7.51], [-2.35, 10.09, 9.37], [-7.01, 6.09, 9.67], [-4.85, 11.23, 10.81], [-1.73, 8.14, 11.13], [-9.93, 6.34, 12.57], [-6.45, 3.26, 12.6], [-8.12, 4.9, 14.17], [-4.87, 8.09, 14.17], [-6.5, 6.5, 15.75], [-3.25, 9.74, 15.75], [-1.6, 8.12, 17.34], [-4.9, 11.37, 17.34], [-6.5, 9.74, 18.93], [-3.25, 6.5, 18.93], [-4.87, 8.15, 20.51], [-8.12, 4.84, 20.51], [-3.25, 9.74, 22.1], [-6.5, 6.5, 22.1], [-4.84, 11.37, 23.69], [-1.65, 8.12, 23.69], [-3.2, 6.4, 25.25], [-6.37, 9.64, 25.29], [-8.19, 5.11, 26.69], [-4.46, 8.26, 26.86], [-6.82, 8.56, 28.51], [-2.09, 9.49, 28.54], [-4.95, 11.09, 28.97], [4.59, 5.43, 7.51], [-8.84, 10.09, 9.37], [5.99, 6.09, 9.67], [1.65, 4.73, 10.81], [-8.23, 8.14, 11.13], [3.06, 6.34, 12.57], [-6.45, 9.76, 12.6], [4.87, 4.9, 14.17], [-11.37, 8.09, 14.17], [0.0, 0.0, 15.75], [-9.74, 9.74, 15.75], [-8.09, 8.12, 17.34], [1.6, 4.87, 17.34], [0.0, 3.25, 18.93], [-9.74, 6.5, 18.93], [1.62, 1.65, 20.51], [-8.12, 11.34, 20.51], [3.25, 3.25, 22.1], [0.0, 0.0, 22.1], [1.65, 4.87, 23.69], [-8.15, 8.12, 23.69], [-9.97, 6.69, 25.21], [-0.04, 3.32, 25.27], [-8.21, 11.09, 26.85], [1.33, 1.51, 26.92], [5.78, 6.81, 28.44], [-9.79, 9.32, 28.66], [1.86, 5.49, 28.65], [-1.9, 5.43, 7.51], [-2.35, 3.6, 9.37], [-0.51, 6.09, 9.67], [-4.85, 4.73, 10.81], [-1.73, 1.65, 11.13], [-3.43, 6.34, 12.57], [0.05, 3.26, 12.6], [-1.62, 4.9, 14.17], [1.62, 8.09, 14.17], [0.0, 6.5, 15.75], [-3.25, 3.25, 15.75], [-1.6, 1.62, 17.34], [-4.9, 4.87, 17.34], [0.0, 9.74, 18.93], [3.25, 6.5, 18.93], [1.62, 8.15, 20.51], [-1.62, 4.84, 20.51], [-3.25, 3.25, 22.1], [0.0, 6.5, 22.1], [-4.84, 4.87, 23.69], [-1.65, 1.62, 23.69], [3.13, 6.6, 25.39], [-6.61, 3.41, 25.18], [-1.75, 4.76, 26.97], [1.37, 8.3, 26.9], [-0.7, 6.96, 28.5], [-2.78, 2.6, 28.52], [-5.78, 5.62, 28.86], [0.15, 8.14, 42.9], [-3.61, 1.82, 42.71], [-2.84, 4.65, 42.92], [-5.19, 4.08, 42.62], [-3.83, 5.76, 40.59], [-0.24, 9.37, 40.46], [-6.2, 5.32, 40.65], [-4.04, 3.1, 40.1], [-1.93, 6.03, 38.39], [-4.44, 4.98, 37.99], [-4.99, 2.51, 37.93], [-2.16, 3.33, 37.88], [-5.99, 3.71, 35.88], [-3.71, 2.07, 35.78], [-3.16, 4.54, 35.86], [0.25, 7.51, 35.36], [-4.16, 3.96, 33.65], [-0.16, 9.37, 33.28], [-5.92, 5.63, 33.17], [2.15, 7.76, 33.19], [-2.92, 3.12, 31.1], [-4.4, 5.36, 31.07], [1.24, 9.0, 31.12], [-1.73, 5.57, 30.84], [-10.24, 5.54, 42.9], [-7.51, 5.72, 42.71], [-6.74, 8.55, 42.92], [-9.08, 7.98, 42.62], [-7.73, 9.66, 40.59], [-10.64, 6.77, 40.46], [-10.1, 9.22, 40.65], [-7.94, 6.99, 40.1], [-5.83, 9.93, 38.39], [-8.34, 8.87, 37.99], [-8.89, 6.41, 37.93], [-6.05, 7.23, 37.88], [-9.89, 7.61, 35.88], [-7.59, 5.98, 35.78], [-7.06, 8.44, 35.83], [-3.61, 11.39, 35.4], [-8.05, 7.82, 33.58], [-10.56, 6.76, 33.34], [-9.76, 9.53, 33.13], [-8.28, 5.13, 33.2], [-6.75, 6.98, 30.98], [-8.31, 9.22, 30.94], [-9.13, 6.53, 31.15], [-5.6, 9.43, 30.92], [-5.05, 6.84, 42.9], [-2.31, 7.02, 42.71], [-1.54, 9.85, 42.92], [-3.89, 9.28, 42.62], [-2.53, 10.96, 40.59], [-5.44, 8.07, 40.46], [-4.9, 10.52, 40.65], [-2.74, 8.29, 40.1], [-7.12, 4.74, 38.39], [-3.14, 10.17, 37.99], [-3.69, 7.71, 37.93], [-0.86, 8.53, 37.88], [-4.69, 8.91, 35.88], [-2.39, 7.29, 35.81], [-1.86, 9.72, 35.82], [-4.92, 6.22, 35.42], [-2.85, 9.14, 33.54], [-5.36, 8.06, 33.32], [-4.61, 10.83, 33.12], [-3.0, 6.45, 33.3], [-1.54, 8.28, 30.88], [-3.11, 10.65, 30.88], [-3.86, 7.75, 31.22], [-6.9, 4.22, 30.75], [-1.15, 2.94, 42.9], [1.59, 3.12, 42.71], [2.35, 5.95, 42.92], [0.01, 5.38, 42.62], [1.37, 7.06, 40.59], [-1.54, 4.17, 40.46], [-1.0, 6.62, 40.65], [1.15, 4.4, 40.1], [3.27, 7.33, 38.39], [0.75, 6.28, 37.99], [0.21, 3.81, 37.93], [3.04, 4.63, 37.88], [-0.8, 5.01, 35.88], [1.5, 3.36, 35.8], [2.03, 5.86, 35.86], [-1.03, 2.31, 35.39], [1.08, 5.25, 33.66], [-1.46, 4.15, 33.34], [-0.64, 6.91, 33.02], [0.86, 2.55, 33.21], [2.32, 4.36, 31.12], [0.81, 6.63, 30.95], [-0.08, 3.86, 31.16], [3.51, 6.92, 30.13], [4.05, 4.24, 42.9], [-6.21, 10.91, 42.71], [-11.94, 7.25, 42.92], [5.21, 6.68, 42.62], [0.07, 1.87, 40.59], [3.66, 5.47, 40.46], [-2.3, 1.42, 40.65], [-6.64, 12.19, 40.1], [1.97, 2.14, 38.39], [-0.55, 1.08, 37.99], [-7.59, 11.61, 37.93], [-11.25, 5.93, 37.88], [4.4, 6.31, 35.88], [-6.29, 11.16, 35.82], [-12.26, 7.15, 35.86], [-8.82, 10.11, 35.4], [6.26, 6.54, 33.66], [3.76, 5.52, 33.29], [-1.98, 1.69, 33.1], [-6.97, 10.34, 33.26], [-5.7, 12.26, 31.16], [-0.63, 1.54, 30.96], [4.93, 5.17, 31.09], [-10.89, 8.1, 30.79]], "largest_force_eV_per_A": 0.03}, "notes_on_the_results": {"warnings": ["AgInTe₂'s bare levels, and so the dipole, are those of its partly filled plane, and may be far from a real surface's. So may the line-up, where the crystals hardly bond.", "The joined cell has rearranged, moving an atom of Ag in AgInTe₂ by 2.1 Å, and another search could end elsewhere.", "The crystals have begun to react or mix, and the values include that. These atoms have lost at least half of their shortest bonds to their own crystal, and are bonded to the other: 1 Te of AgInTe₂ (from In to Pt).", "In the joined cell, through much of the slab of Pt₃Ge, some distances between neighbours have changed by about 0.4 Å beyond any strain, so it may no longer have the structure that is named."]}, "run_times": ["structure search with the learned potential PET-MAD and D3 (204 atoms): 348 s on 16 vCPUs (AMD EPYC).", "r²SCAN+rVV10 potentials and edges of a bulk crystal in our DFT code (8 atoms): 6 s on 16 vCPUs (AMD EPYC).", "HSE06 band edges of a bulk crystal in our DFT code (8 atoms): 16 s on 16 vCPUs (AMD EPYC).", "r²SCAN+rVV10 relaxation of a slab in our DFT code, 3 runs (84 to 204 atoms): 177 to 1,222 s each on 16 vCPUs (AMD EPYC, Intel Xeon).", "r²SCAN+rVV10 single point of a slab in our DFT code (204 atoms): 386 s on 60 vCPUs (Intel Xeon).", "r²SCAN+rVV10 single point of a slab in our DFT code, 2 runs (84 to 120 atoms): 214 to 366 s each on 16 vCPUs (Intel Xeon)."]}